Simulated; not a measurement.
{"formula": "RaHg4F12", "space_group": "Im-3m", "property": "plasma frequency and Fermi velocity", "method": {"name": "r²SCAN", "program": "The DFT code and BoltzTraP2 26.3.1", "known_error": "In our tests on 28 metals, its plasma frequencies missed the measured ones by 13% in the median and were mostly too high, most of all in the magnets Fe and FeSn, at 1.7 and 2.6 times the measured."}, "notes": ["BoltzTraP2 interpolated the bands from 45 irreducible k-points. The sums over the Fermi surface are at 300 K, without spin–orbit coupling. The plasma frequency is Drude's, unscreened. All electrons are taken to have one mean free path λ, which isn't calculated. Correlations that make electrons heavier are left out.", "The remaining notes are on the crystal's structure and ground state.", "Nearly all the compounds of Ra from which the hull is built are copies of like elements' compounds, so a missing competing phase is likelier than usual."], "caution": "The crystal's structure or ground state is in some doubt; see the notes after the results.", "structure": {"cell": {"a": 8.806}, "sites": [["Ra", "2a", 0, 0, 0], ["Hg", "8c", 0.25, 0.25, 0.25], ["F", "24h", 0, 0.2319, 0.2319]], "relaxed_in": "r²SCAN", "starting_structure": "a guess, made by putting other elements into another crystal's structure, with its cell estimated from like compounds, by learned potentials and a fit to DFT's volumes"}, "values": {"plasma_frequency_eV": 2.66, "rms_fermi_velocity_1e5_m_per_s": 4.31, "resistivity_times_mean_free_path_1e-16_ohm_m2": 30.3}, "ground_state": {"method": "r²SCAN", "program": "dft", "energy_above_hull_meV_per_atom": 37, "magnetic_order": "none"}, "notes_on_the_results": {"notes": ["On their own k-mesh, these sums have 0.29 states per eV and atom at the Fermi level.", "The remaining notes are on the crystal's structure and ground state.", "The crystal's relaxation began in space group Im-3 with 17 atoms in the primitive cell, and ended within 0.03 Å of the higher symmetry of space group Im-3m.", "The ground state's Fermi level lies about 0.4 eV below a gap of about 1.7 eV, with 2 holes between them for every 17 atoms.", "By the formula's charges, there are holes on its Hg or its anions, which r²SCAN may spread too far. So the real crystal may have moments or a gap, as most other salts with such holes do in our calculations."]}, "run_times": {"this_property": ["r²SCAN single point with band energies (17 atoms, 5×5×5 k-mesh, bands at 18 k-points): 34 s on 4 vCPUs (Intel Xeon).", "r²SCAN single point with band energies, 2 runs (17 atoms, 5×5×5 k-mesh): 14 s (bands at 45 k-points) and 57 s (bands at 320 k-points) on 16 vCPUs (Intel Xeon).", "BoltzTraP2, band interpolation and Boltzmann transport, 2 runs (17 atoms, 3 bands): 2 s (18 irreducible k-points) and 2 s (45 irreducible k-points) on 4 vCPUs (AMD EPYC).", "Together these used 21 vCPU-minutes."]}}